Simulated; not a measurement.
{"material": "Cmcm YGe₃(010) on Pnma Sb₂Se₃(100)", "family": "metals on semiconductors and insulators", "design": {"substrate": "Sb2Se3", "film": "YGe3", "fit": 1}, "method": "One abrupt interface between two stoichiometric slabs in vacuum, at 0 K, with the film strained to the substrate. Indices are on the axes of each space group's standard setting. Each crystal was relaxed beforehand in r²SCAN+rVV10 in VASP. The learned potential PET-MAD ranked its faces and endings, and with D3 chose the arrangement, and but for magnetic metals and some other magnets set the film's thinning and inner displacements and each slab's far face, which DFT holds as they are. r²SCAN+rVV10 in our DFT code (PAW, 480 eV, dipole correction) relaxed up to 6 Å on each side of the interface, and the same atoms of each slab alone, for up to three pairs of endings. The values are those of the pair with the highest work of separation less the cost of its two cuts, which is the potential's. Band edges are those of the unstrained bulk crystals in HSE06, plus any spin–orbit shift from r²SCAN in VASP, lined up by the atoms' potentials in each slab's middle, and followed to the interface along any field there.", "check_against_measurements": {"summary": "The barriers were compared with published measurements on 249 pairs, whatever face was measured and with a pair's two barriers related by its measured gap, and were 0.45 eV off for electrons and 0.53 for holes (root mean square), with the largest misses on wide gaps. Their differences between two substrates under one metal beat predicting none, though for electrons only narrowly without the gaps of over 5 eV, but those between two metals on one substrate didn't: they were 0.44 eV off against 0.38, though 70% of those measured at 0.2 eV or more had the right sign. The works were compared with those of 62 pairs, mostly from liquid drops on ceramics or glass and then raised by 28% (the median by which the solid metals' calculated surface energies exceed their liquids' measured surface tensions), and were 0.76 J/m² too high on average, most of all on nitrides, SiC and diamond, and their differences were worse than predicting none (1.04 against 0.54 J/m²). The dipole is unchecked. Where two metals' barriers were calculated to differ by 0.65 eV or more, the measured difference was typically a third of that, so a ranking of metals is the calculation's, and may not hold in real contacts. The 25 electron barriers that were calculated at 0.6 eV or less, with 1.5 eV or more for holes, were 0.5 eV too low on average. About a fifth of the library was added after this comparison: most of its magnets, ordered alloys and semimetals, every crystal of over 24 atoms, and those with Pr, Nd or a noble gas. Eleven electron barriers with those metals, seven of them Cr's, were then 0.77 eV off, or 0.43 without Cr on BN, which was 2.2 eV too low. Three more were stopped unfinished.", "properties": {"electron barrier": {"bar": "missed, with an error in a change of substrate of 0.63 eV, against a bar of 0.40 and 1.31 for predicting no change", "least_change_taken_as_resolved": "0.65 eV"}, "hole barrier": {"bar": "missed, with an error in a change of substrate of 0.80 eV, against a bar of 0.40 and 1.71 for predicting no change", "least_change_taken_as_resolved": "0.8 eV"}}, "failed": {"a barrier's change between two metals on one substrate": "an error of 0.44 eV, against a bar of 0.40 and 0.38 for predicting no change", "work of separation": "an error in a change of 1.04 J/m², against a bar of 0.45 and 0.54 for predicting no change"}}, "warnings": ["Nothing tests whether the two crystals would react, or whether this interface could be grown. Other faces, endings or oxygen contents can give very different values."], "caution": "Some of these results are doubtful; see the notes after them.", "substrate": {"formula": "Sb2Se3", "space_group": "Pnma", "lattice_lengths_A": [11.993, 3.991, 11.636], "face": "(100)", "cells_in_the_ending": 1, "outer_planes_before_relaxing": "Se, SbSe at 0.9 Å, SbSe at 2.0 Å, SbSe at 3.0 Å", "hse06_gap_eV": 1.34, "r2scan_rvv10_gap_without_spin_orbit_coupling_eV": 1.12, "spin_orbit_coupling_included": true, "bare_ionisation_energy_eV": 5.47, "bare_electron_affinity_eV": 4.13}, "film": {"formula": "YGe3", "space_group": "Cmcm", "lattice_lengths_A": [3.998, 21.045, 3.886], "face": "(010)", "cells_in_the_ending": 1, "outer_planes_before_relaxing": "Y, Ge at 1.0 Å, Ge at 2.6 Å", "note": "The lattice lengths are the unstrained crystal's, and the bare levels the strained film's.", "bare_work_function_eV": 2.73}, "fit": "3 cells of YGe₃(010) on 1 of Sb₂Se₃(100), with [100] along [010], in 46.4 Å² and 88 atoms; the film is strained by −0.2% and −0.2% in the plane and +0.2% along its normal", "values": {"electron_barrier_eV": 0.74, "hole_barrier_eV": 0.6, "work_of_separation_J_per_m2": 1.69, "shortest_distance_across_A": 2.82, "interface_dipole_eV": -2.14}, "standard_errors": {}, "definitions": {"electron_barrier_eV": "The substrate's conduction edge less the Fermi level.", "hole_barrier_eV": "The Fermi level less the substrate's valence edge.", "work_of_separation_J_per_m2": "The energy to part the interface into two relaxed slabs, with the film still strained.", "shortest_distance_across_A": "The shortest distance between an atom of the substrate and one of the film.", "interface_dipole_eV": "How far joining raises the film's levels against the substrate's, from where a common vacuum level puts them."}, "search": ["the learned potential PET-MAD, with D3's dispersion, relaxed 30 placings of 3 pairs of endings, and has a work of separation of 1.48 J/m² for this one", "Sb₂Se₃ ends, before relaxing and in one cell of its face, in Se, SbSe at 0.9 Å, SbSe at 2.0 Å, SbSe at 3.0 Å", "YGe₃ ends, before relaxing and in one cell of its face, in Y, Ge at 1.0 Å, Ge at 2.6 Å"], "other_endings": ["in the same DFT with YGe₃ ending in Ge₂, Ge₂ at 2.5 Å, which ranks 1.25 J/m² behind: electron barrier 0.03 eV, hole barrier 1.31 eV, dipole +0.51 eV and work of separation 0.44 J/m² (its joined cell's furthest atom, of Ge, moved 0.91 Å; less sure, for charge in r²SCAN's own bands)", "in the same DFT with YGe₃ ending in Ge₂, Y at 2.3 Å, which ranks 1.37 J/m² behind: electron barrier 0.39 eV, hole barrier 0.95 eV, dipole +0.23 eV and work of separation 0.34 J/m² (its joined cell's furthest atom, of Ge, moved 0.93 Å; less sure, for a rearranged bare slab)"], "bonding": "shortest distance across 2.82 Å (Y–Se, the film's atom first); contacts within 1.17 times their covalent radii and 0.7 Å of both atoms' shortest: Y–Se 12.9 per nm² at 2.82–3.14 Å, Y–Sb 4.3 per nm² at 3.21–3.23 Å", "structure": {"cell_A": [[3.991, 0.0, 0.0], [0.0, 11.636, 0.0], [0.0, 0.0, 57.6]], "symbols": "Se Sb Se Se Sb Sb Se Se Sb Se Se Sb Se Se Sb Sb Se Se Sb Se Se Sb Se Se Sb Sb Se Se Sb Se Se Sb Se Se Sb Sb Se Se Sb Se Ge Ge Ge Ge Y Ge Ge Y Ge Ge Ge Ge Y Ge Ge Y Ge Ge Ge Ge Y Ge Ge Y Ge Ge Ge Ge Y Ge Ge Y Ge Ge Ge Ge Y Ge Ge Y Ge Ge Ge Ge Y Ge Ge Y", "substrate_atoms": 40, "positions_from_the_learned_potential_A": [[0.99, 2.22, 7.03], [2.99, 0.53, 7.9], [2.99, 5.28, 7.84], [1.0, 10.08, 9.02], [0.99, 4.04, 9.09], [2.99, 7.88, 10.0], [2.99, 1.49, 10.28], [0.99, 6.42, 11.11], [0.99, 11.21, 11.35], [2.99, 9.39, 12.18], [1.0, 3.57, 13.13], [2.99, 5.38, 13.91], [2.99, 0.63, 14.12], [1.0, 7.3, 15.01], [1.0, 2.0, 15.29], [2.99, 9.64, 16.01], [2.99, 4.33, 16.29], [1.0, 11.0, 17.18], [1.0, 6.26, 17.39], [2.99, 8.07, 18.17], [1.0, 2.25, 19.13], [2.99, 0.44, 19.91], [2.99, 5.18, 20.12], [1.0, 10.15, 21.01], [1.0, 3.82, 21.29], [2.99, 7.81, 22.01], [2.99, 1.49, 22.29], [1.0, 6.45, 23.18], [1.0, 11.2, 23.39], [2.99, 9.39, 24.17], [1.01, 3.41, 25.25], [3.02, 5.37, 25.48], [3.01, 0.69, 26.26], [0.97, 6.77, 26.86], [0.94, 2.07, 27.53], [3.6, 10.05, 27.55], [2.9, 3.86, 29.08], [0.44, 11.36, 29.72], [0.86, 5.96, 29.37], [2.83, 7.98, 29.62], [0.78, 10.25, 50.57], [2.78, 0.56, 50.54], [0.79, 10.26, 48.09], [2.77, 0.56, 48.04], [0.78, 0.56, 45.78], [2.78, 10.26, 44.81], [2.78, 0.56, 43.21], [0.78, 10.26, 42.24], [2.78, 10.26, 39.99], [0.78, 0.56, 39.95], [2.78, 10.26, 37.52], [0.78, 0.56, 37.48], [2.78, 0.56, 35.24], [0.77, 10.29, 34.27], [0.79, 0.58, 32.65], [2.71, 10.19, 31.63], [0.78, 2.49, 50.57], [2.78, 4.43, 50.54], [0.79, 2.5, 48.09], [2.77, 4.44, 48.04], [0.78, 4.44, 45.78], [2.78, 2.5, 44.81], [2.78, 4.44, 43.21], [0.78, 2.5, 42.24], [2.78, 2.5, 39.99], [0.78, 4.44, 39.95], [2.78, 2.5, 37.52], [0.78, 4.44, 37.48], [2.78, 4.42, 35.25], [0.79, 2.49, 34.28], [0.8, 4.4, 32.63], [2.81, 2.49, 31.71], [0.78, 6.37, 50.57], [2.78, 8.31, 50.54], [0.79, 6.38, 48.09], [2.77, 8.31, 48.04], [0.78, 8.32, 45.78], [2.78, 6.38, 44.81], [2.78, 8.32, 43.21], [0.78, 6.38, 42.24], [2.78, 6.38, 39.99], [0.78, 8.32, 39.95], [2.78, 6.38, 37.52], [0.78, 8.32, 37.48], [2.77, 8.33, 35.25], [0.78, 6.35, 34.33], [0.76, 8.32, 32.75], [2.78, 6.39, 31.97]], "relaxed_positions_A": [[0.99, 2.22, 7.03], [2.99, 0.53, 7.9], [2.99, 5.28, 7.84], [1.0, 10.08, 9.02], [0.99, 4.04, 9.09], [2.99, 7.88, 10.0], [2.99, 1.49, 10.28], [0.99, 6.42, 11.11], [0.99, 11.21, 11.35], [2.99, 9.39, 12.18], [1.0, 3.57, 13.13], [2.99, 5.38, 13.91], [2.99, 0.63, 14.12], [1.0, 7.3, 15.01], [1.0, 2.0, 15.29], [2.99, 9.64, 16.01], [2.99, 4.33, 16.29], [1.0, 11.0, 17.18], [1.0, 6.26, 17.39], [2.99, 8.07, 18.17], [1.0, 2.25, 19.13], [2.99, 0.44, 19.91], [2.99, 5.18, 20.12], [1.0, 10.15, 21.01], [1.0, 3.82, 21.29], [2.99, 7.81, 22.01], [2.99, 1.49, 22.29], [1.0, 6.45, 23.18], [1.0, 11.2, 23.39], [2.99, 9.39, 24.17], [1.12, 3.08, 24.62], [3.11, 4.8, 25.58], [2.92, 0.66, 26.45], [1.03, 6.45, 26.92], [0.39, 2.69, 27.1], [4.0, 10.24, 27.62], [2.76, 4.15, 29.66], [0.51, 11.47, 29.92], [0.78, 6.15, 29.44], [2.74, 8.11, 29.62], [0.77, 10.2, 50.73], [2.77, 0.5, 50.7], [0.78, 10.2, 48.24], [2.76, 0.5, 48.2], [0.77, 0.51, 45.93], [2.77, 10.2, 44.96], [2.77, 0.51, 43.37], [0.77, 10.2, 42.4], [2.77, 10.2, 40.15], [0.77, 0.51, 40.11], [2.77, 10.2, 37.68], [0.77, 0.51, 37.64], [2.77, 0.48, 35.38], [0.77, 10.19, 34.39], [0.78, 0.54, 32.88], [2.69, 10.16, 31.7], [0.77, 2.44, 50.73], [2.77, 4.38, 50.7], [0.78, 2.45, 48.24], [2.76, 4.38, 48.2], [0.77, 4.38, 45.93], [2.77, 2.45, 44.96], [2.77, 4.39, 43.37], [0.77, 2.44, 42.4], [2.77, 2.45, 40.15], [0.77, 4.38, 40.11], [2.77, 2.44, 37.68], [0.77, 4.39, 37.64], [2.77, 4.39, 35.4], [0.78, 2.44, 34.51], [0.77, 4.34, 32.88], [2.79, 2.44, 31.91], [0.77, 6.32, 50.73], [2.77, 8.26, 50.7], [0.78, 6.33, 48.24], [2.76, 8.26, 48.2], [0.77, 8.26, 45.93], [2.77, 6.33, 44.96], [2.77, 8.26, 43.37], [0.77, 6.32, 42.4], [2.77, 6.33, 40.15], [0.77, 8.26, 40.11], [2.77, 6.32, 37.68], [0.77, 8.26, 37.64], [2.76, 8.26, 35.38], [0.77, 6.33, 34.46], [0.73, 8.25, 32.82], [2.76, 6.28, 31.96]], "largest_force_eV_per_A": 0.022}, "notes_on_the_results": {"known_limit": "The crystals have begun to react or mix, which the values include, where atoms have lost at least half of their shortest bonds to their own crystal and are bonded to the other: 1 Se of Sb₂Se₃ (from Sb to Y). Against measurements of liquid metals on crystals with a gap, this method's works of separation did worse than predicting no change. They are those of ideal, clean faces, and can be many times the measured ones, above all on diamond, SiC and nitrides. Where a line on other endings gives only their values, their warnings weren't printed. Such an ending may have a field, charge in its bands, next to no gap or rearranged atoms, as about half of those in a test of junctions did.", "warnings": ["The joined cell has rearranged, moving an atom of Se in Sb₂Se₃ by 1.4 Å, and another search could end elsewhere."]}, "run_times": ["structure search with the learned potential PET-MAD and D3 (88 atoms): 184 s on 16 vCPUs (AMD EPYC).", "r²SCAN+rVV10 potentials and edges of a bulk crystal in our DFT code (20 atoms): 27 s on 16 vCPUs (AMD EPYC).", "HSE06 band edges of a bulk crystal in our DFT code (20 atoms): 43 s on 16 vCPUs (AMD EPYC).", "r²SCAN+rVV10 relaxation of a slab in our DFT code, 4 runs (40 to 88 atoms): 58 to 1,093 s each on 16 vCPUs (AMD EPYC, Intel Xeon).", "r²SCAN+rVV10 single point of a slab in our DFT code, 4 runs (40 to 88 atoms): 71 to 414 s each on 16 vCPUs (AMD EPYC).", "r²SCAN+rVV10 relaxation of a slab in our DFT code, 3 runs (48 to 88 atoms): 116 to 1,227 s each on 16 vCPUs (AMD EPYC, Intel Xeon).", "r²SCAN+rVV10 single point of a slab in our DFT code, 3 runs (48 to 88 atoms): 133 to 5,097 s each on 16 vCPUs (AMD EPYC, Intel Xeon)."]}